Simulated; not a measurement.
{"series": "Adsorption of H2O on monoclinic ZrO₂(-111)", "what_changes": "how the surface is ended", "about": "These values are gathered from the members' own records, and the series may have further members that aren't given here. A pair of members is compared in the methods that have both. The methods disagree on it if two put it in opposite orders, each by more than any stated margin, and it's otherwise too close to tell if one is within that margin. Signs are counted likewise. A percentage is null where the mean size is within the margin. Agreement between methods doesn't show that they're right.", "quantities": [{"quantity": "adsorption energy, in eV", "methods_and_checks": ["Plane-wave PAW DFT, with one adsorbate in a periodic slab's cell. A learned potential proposed the poses, r²SCAN+rVV10 relaxed the best, and the other functionals took its lowest structure, which they relaxed again on metals and left as it was elsewhere, so another form may be lower in them. Each value is for the lowest structure found in which the adsorbate stays whole, counted from the clean slab and the free adsorbate, and is negative for binding. A member that reacted in every start, or in effect in its lowest structure, is missing. Reactions weren't searched for and no barrier was calculated, so a member with no remark on a lower product may be only metastable too. Members can also differ in their cell, as each one's coverage shows, and unlike surfaces in their slab's thickness and in how fully they're ended."], "members": [{"member": "bare monoclinic ZrO₂(-111)", "note": "0.8 per nm²; O bonded to the surface's Zr at 2.26 Å, hydrogen-bonded; the search also met a lower product of a reaction, at -1.52 eV in r²SCAN+rVV10", "r²SCAN+rVV10": -1.34, "rev-vdW-DF2": -1.18, "RPBE-D3": -1.02, "HSE06-D3": -1.27, "ωB97M-V": -1.31}, {"member": "fluorinated monoclinic ZrO₂(-111), with 18.0 F per nm²", "note": "0.8 per nm²; O bonded to the surface's Zr at 2.31 Å, hydrogen-bonded, with 1 Zr–F bond of the slab opened; counted from a metastable form of the clean slab; its class is unchecked against measurements", "r²SCAN+rVV10": -1.11, "rev-vdW-DF2": -0.95, "RPBE-D3": -0.73, "HSE06-D3": -1.1, "ωB97M-V": -1.11}, {"member": "hydroxylated monoclinic ZrO₂(-111), with 4.5 bridging OH per nm²", "note": "0.8 per nm²; O bonded to the surface's Zr at 2.26 Å, hydrogen-bonded, with 1 Zr–O bond of the slab opened; its class is unchecked against measurements", "r²SCAN+rVV10": -1.23, "rev-vdW-DF2": -1.09, "RPBE-D3": -1.0, "HSE06-D3": -1.21, "ωB97M-V": -1.15}, {"member": "hydroxylated monoclinic ZrO₂(-111), with 2.3 terminal OH, 2.3 bridging OH and 2.3 H₂O per nm²", "note": "0.8 per nm²; O bonded to the surface's Zr at 2.31 Å, hydrogen-bonded; its class is unchecked against measurements", "r²SCAN+rVV10": -1.06, "rev-vdW-DF2": -0.91, "RPBE-D3": -0.77, "HSE06-D3": -1.01, "ωB97M-V": -1.02}], "agreement": {"margin": 0.05, "all methods": {"on_each_member's_sign": {"agree": 4, "disagree": 0}, "on_each_pair's_order": {"agree": 3, "disagree": 0, "too_close_to_tell": 3}}, "rev-vdW-DF2 against r²SCAN+rVV10": {"on_each_member's_sign": {"agree": 4, "disagree": 0}, "on_each_pair's_order": {"agree": 5, "disagree": 0, "too_close_to_tell": 1}, "mean_difference": 0.153, "mean_absolute_difference_as_percent_of_the_mean_size": 12.9, "mean_absolute_difference_in_changes_between_members_as_percent_of_their_mean_size": 7.3}, "RPBE-D3 against r²SCAN+rVV10": {"on_each_member's_sign": {"agree": 4, "disagree": 0}, "on_each_pair's_order": {"agree": 4, "disagree": 0, "too_close_to_tell": 2}, "mean_difference": 0.305, "mean_absolute_difference_as_percent_of_the_mean_size": 25.7, "mean_absolute_difference_in_changes_between_members_as_percent_of_their_mean_size": 50.0}, "HSE06-D3 against r²SCAN+rVV10": {"on_each_member's_sign": {"agree": 4, "disagree": 0}, "on_each_pair's_order": {"agree": 5, "disagree": 0, "too_close_to_tell": 1}, "mean_difference": 0.0375, "mean_absolute_difference_as_percent_of_the_mean_size": 3.2, "mean_absolute_difference_in_changes_between_members_as_percent_of_their_mean_size": 21.9}, "ωB97M-V against r²SCAN+rVV10": {"on_each_member's_sign": {"agree": 4, "disagree": 0}, "on_each_pair's_order": {"agree": 4, "disagree": 0, "too_close_to_tell": 2}, "mean_difference": 0.0375, "mean_absolute_difference_as_percent_of_the_mean_size": 3.2, "mean_absolute_difference_in_changes_between_members_as_percent_of_their_mean_size": 26.0}}}]}